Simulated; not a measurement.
{"formula": "La3Tc2O10", "space_group": "C2/m", "property": "band gap", "method": {"name": "HSE06, without phonons or spin–orbit coupling", "program": "dft", "known_error": "We have no test on such magnets, and in our tests on 44 magnetic insulators of 3d metals HSE06 missed the measured gap by 0.7 eV on average."}, "notes": ["Whether the gap is direct is judged in the zone of the magnetic cell, which is twice as large as the crystal's primitive cell and folds its bands.", "An atomic sphere holds only a third to three quarters of a 4d or 5d ion's spin.", "The remaining notes are on the crystal's structure and ground state.", "r²SCAN can choose the wrong magnetic order, or give one to a crystal that really has none."], "caution": "Some of these results are doubtful; see the notes after them.", "structure": {"cell": {"a": 7.859, "b": 7.801, "c": 7.14, "beta": 114.8}, "sites": [["La", "2a", 0, 0, 0], ["La", "4h", 0, 0.2586, 0.5], ["Tc", "4i", 0.3638, 0, 0.8274], ["O", "4i", 0.0953, 0, 0.7198], ["O", "4i", 0.3249, 0, 0.5261], ["O", "4i", 0.3532, 0, 0.0928], ["O", "8j", 0.1287, 0.2665, 0.2112]], "relaxed_in": "r²SCAN", "starting_structure": "a guess, made by putting other elements into another crystal's structure, and relaxing or resizing it with learned potentials"}, "values": {"band_gap_eV": 1.04, "gap_type": "indirect", "least_direct_gap_eV": 1.15, "sizes_of_the_largest_moments_within_atomic_spheres_μB": {"Tc": 0.22}}, "ground_state": {"method": "r²SCAN", "program": "dft", "energy_above_hull_meV_per_atom": 3, "band_gap_eV": 0.46, "magnetic_order": "antiferromagnetic"}, "notes_on_the_results": {"notes": ["HSE06 can hold up moments and open a false gap in a compound of a 4d or 5d metal that is really a metal, as many ruthenates and molybdates are."]}, "run_times": {"this_property": ["HSE06 single point with band energies (30 atoms, 24 k-points, bands at 5 k-points, spin-polarised): 2.7 min on 16 vCPUs (Intel Xeon)."]}}